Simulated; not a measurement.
{"formula": "AgMgP2O7", "space_group": "C2", "property": "phonon spectrum", "method": {"name": "harmonic phonons by finite displacements in r²SCAN", "program": "The DFT code for the forces and phonopy 4.13 for the dynamical matrices, with our own scripts for the force constants, their interpolation and the sums", "known_error": "In our tests of r²SCAN on magnetic insulators, mostly with a U, the highest optical frequency at Γ, without any longitudinal shift, was typically 1% from the measured one and at worst 35% (17 crystals), and the entropy, which lacks the spins' part, up to 22% too low (4). Those tests had phonopy's usual interpolation, and not this one, which hasn't been tested against measurement. It's least sure for the softest sound waves, which it can make too stiff or too soft, and so for the displacements, above all in layers, chains or molecules."}, "notes": ["The force constants are from frozen waves at 6 distinct wavevectors, on a superlattice that is at least 9 Å across. One further wave was calculated apart, and the interpolation doesn't use it.", "The LO–TO splitting is from Born charges and ε∞ found by perturbation theory with PBEsol+U, on the crystal as relaxed in PBEsol+U, with a U of 5 eV on Ag, so the longitudinal modes and the highest frequency are less sure than the rest.", "The optical frequencies at Γ are without the shift of the longitudinal modes.", "On a superlattice under 10 Å across the displacements may be off by 5% or more, since it has few of the long waves on which they rest.", "The sums over the modes are given whether or not the crystal survives to each temperature, and leave out anharmonicity, thermal expansion and the spins' part.", "An instability between the calculated wavevectors could be missed, as could a weak one to a uniform strain.", "The Debye temperature is that of a Debye spectrum with the same mean frequency, and can lie far from the usual one, which rests on the sound waves.", "Wavevectors q are in the reciprocal axes of the conventional cell. After ≡ comes the shortest equivalent one.", "The remaining notes are on the crystal's structure and ground state.", "r²SCAN can choose the wrong magnetic order, or give one to a crystal that really has none."], "caution": "The crystal's structure or ground state is in some doubt; see the notes after the results.", "values": {"has_imaginary_modes": false, "highest_frequency_cm-1": 1228, "optical_frequencies_at_gamma_cm-1": [70, 136, 142, 154, 155, 197, 224, 237, 273, 306, 341, 361, 383, 402, 409, 418, 500, 505, 515, 524, 565, 574, 711, 918, 996, 1003, 1036, 1043, 1174, 1184], "highest_longitudinal_frequency_at_gamma_cm-1": 1217, "frequencies_at_zone_boundary_cm-1": {"q = (1, 0, 0) ≡ (0, 1, 0)": [48, 103, 134, 145, 146, 151, 162, 184, 219, 234, 234, 263, 304, 325, 336, 355, 362, 413, 427, 494, 503, 503, 535, 560, 599, 733, 918, 1006, 1024, 1042, 1057, 1156, 1228], "q = (1/2, 1/2, 0)": [58, 91, 104, 126, 142, 154, 169, 178, 196, 219, 252, 259, 301, 315, 345, 368, 391, 420, 428, 481, 507, 517, 558, 576, 592, 714, 926, 1002, 1028, 1038, 1066, 1169, 1213], "q = (1, 0, 1/2) ≡ (0, 1, 1/2)": [60, 84, 91, 117, 134, 138, 152, 194, 205, 211, 233, 282, 308, 322, 341, 378, 399, 404, 422, 473, 506, 512, 554, 559, 584, 720, 941, 1010, 1022, 1030, 1047, 1187, 1203], "q = (0, 0, 1/2)": [60, 122, 126, 132, 137, 145, 150, 216, 226, 230, 249, 251, 312, 334, 338, 340, 355, 384, 417, 486, 509, 516, 551, 582, 585, 714, 922, 1010, 1024, 1038, 1082, 1166, 1209], "q = (1/2, 1/2, 1/2)": [66, 90, 102, 127, 134, 149, 177, 202, 213, 235, 255, 264, 291, 314, 337, 351, 384, 407, 410, 477, 503, 544, 554, 571, 586, 713, 924, 1009, 1029, 1042, 1061, 1180, 1200]}, "dispersion_cm-1": {"(ζ, 0, 0)": {"ζ = 0": [0, 0, 0, 74, 136, 142, 155, 160, 198, 237, 238, 273, 311, 341, 361, 387, 402, 412, 418, 500, 515, 517, 530, 574, 598, 711, 931, 996, 1030, 1043, 1073, 1175, 1184], "ζ = 1/2*": [57, 91, 118, 121, 135, 152, 168, 182, 199, 207, 245, 270, 288, 331, 353, 369, 387, 418, 428, 483, 505, 516, 557, 574, 593, 717, 929, 1003, 1030, 1037, 1069, 1163, 1209], "ζ = 1": [48, 103, 134, 145, 146, 151, 162, 184, 219, 234, 234, 263, 304, 325, 336, 355, 362, 413, 427, 494, 503, 503, 535, 560, 599, 733, 918, 1006, 1024, 1042, 1057, 1156, 1228]}, "(0, ζ, 0)": {"ζ = 0": [0, 0, 0, 70, 136, 142, 154, 161, 197, 224, 241, 278, 306, 341, 361, 383, 409, 414, 434, 500, 505, 518, 524, 565, 579, 717, 918, 1003, 1025, 1036, 1053, 1174, 1217], "ζ = 1/2*": [44, 74, 96, 120, 139, 147, 165, 174, 190, 229, 257, 265, 284, 341, 355, 367, 391, 408, 430, 497, 503, 511, 530, 565, 590, 725, 918, 1004, 1024, 1040, 1055, 1166, 1223], "ζ = 1": [48, 103, 134, 145, 146, 151, 162, 184, 219, 234, 234, 263, 304, 325, 336, 355, 362, 413, 427, 494, 503, 503, 535, 560, 599, 733, 918, 1006, 1024, 1042, 1057, 1156, 1228]}, "(0, 0, ζ)": {"ζ = 0": [0, 0, 0, 77, 136, 142, 155, 155, 197, 230, 237, 273, 325, 346, 361, 387, 402, 410, 418, 500, 505, 515, 529, 567, 574, 711, 921, 996, 1036, 1043, 1072, 1184, 1190], "ζ = 1/4*": [56, 77, 93, 116, 140, 147, 154, 178, 194, 230, 253, 261, 318, 342, 347, 375, 378, 390, 422, 492, 505, 515, 541, 575, 580, 712, 922, 1002, 1031, 1040, 1079, 1173, 1201], "ζ = 1/2": [60, 122, 126, 132, 137, 145, 150, 216, 226, 230, 249, 251, 312, 334, 338, 340, 355, 384, 417, 486, 509, 516, 551, 582, 585, 714, 922, 1010, 1024, 1038, 1082, 1166, 1209]}}, "density_of_states": {"bin_width_cm-1": 100, "percent_of_modes": [6, 18, 14, 14, 9, 15, 0, 3, 0, 3, 12, 3, 3]}, "mean_frequency_cm-1": 481, "mean_frequency_by_element_cm-1": {"Ag": 129, "Mg": 304, "P": 629, "O": 515}, "debye_temperature_of_the_mean_frequency_K": 923, "widest_gap_cm-1": 185, "branch_groups": [{"branches": 19, "range_cm-1": [0, 434], "kinetic_energy_percent": {"O": 59, "Ag": 16, "Mg": 15, "P": 11}}, {"branches": 6, "range_cm-1": [472, 607], "kinetic_energy_percent": {"O": 74, "P": 23}}, {"branches": 1, "range_cm-1": [708, 733], "kinetic_energy_percent": {"P": 54, "O": 45}}, {"branches": 1, "range_cm-1": [918, 969], "kinetic_energy_percent": {"O": 80, "P": 20}}, {"branches": 4, "range_cm-1": [996, 1083], "kinetic_energy_percent": {"O": 73, "P": 27}}, {"branches": 2, "range_cm-1": [1156, 1228], "kinetic_energy_percent": {"O": 62, "P": 38}}], "zero_point_energy_meV_per_atom": 89.5, "vibrational_free_energy_meV_per_atom": {"50 K": 89, "100 K": 88, "200 K": 80, "298 K": 66, "600 K": -10, "1000 K": -162}, "vibrational_entropy_J_per_K_mol_atoms": {"50 K": 1.2, "100 K": 4.3, "200 K": 11.1, "298 K": 16.9, "600 K": 30.4, "1000 K": 42.0}, "isochoric_heat_capacity_J_per_K_mol_atoms": {"50 K": 2.6, "100 K": 6.8, "200 K": 12.9, "298 K": 16.5, "600 K": 21.6, "1000 K": 23.6}, "isochoric_specific_heat_at_298_K_J_per_g_K": 0.593, "mean_on_site_force_constant_N_per_m": {"Ag": 155, "Mg": 151, "P": 969, "O": 357}, "rms_displacement_along_one_axis_at_298_K_Å": {"Ag": 0.097, "Mg": 0.081, "P": 0.066, "O": 0.093}, "rms_displacement_along_one_axis_at_0_K_Å": {"Ag": 0.041, "Mg": 0.052, "P": 0.04, "O": 0.058}, "rms_displacement_by_axis_at_298_K_Å": {"Ag": {"a": 0.109, "b": 0.069, "c": 0.122}, "Mg": {"a": 0.091, "b": 0.071, "c": 0.087}, "P": {"a": 0.067, "b": 0.067, "c": 0.066}, "O": {"a": 0.096, "b": 0.087, "c": 0.097}}}, "structure": {"cell": {"a": 6.718, "b": 8.455, "c": 4.556, "beta": 104.14}, "sites": [["Ag", "2a", 0, 0, 0], ["Mg", "2a", 0, 0.6193, 0], ["P", "4c", 0.2033, 0.2958, 0.4123], ["O", "2b", 0, 0.2341, 0.5], ["O", "4c", 0.1323, 0.8003, 0.2883], ["O", "4c", 0.1698, 0.4532, 0.2589], ["O", "4c", 0.2457, 0.1609, 0.2095]], "relaxed_in": "r²SCAN", "starting_structure": "a guess, made by putting other elements into another crystal's structure, and relaxing or resizing it with learned potentials"}, "ground_state": {"method": "r²SCAN", "program": "dft", "energy_above_hull_meV_per_atom": 1, "magnetic_order": "antiferromagnetic"}, "notes_on_the_results": {"notes": ["For the interpolation, each force constant, apart from the dipoles' part, which is summed by Ewald's method, is shared among its pair's periodic images, with weights that fall as the seventh power of their distance, and the shares are then adjusted to meet Born and Huang's conditions of rotational invariance and zero stress. That leaves the modes at the superlattice's own wavevectors as they were calculated.", "Calculated apart, the lowest mode is 27 cm⁻¹ at q = (0, 1/4, 0), where the interpolation gives 28.", "The zone's boundary is listed only where a wave doubles the cell. The softest mode there has 97% of its kinetic energy on Ag. Ag moves furthest.", "The forces are those of its calculated antiferromagnetic order at 0 K.", "The dispersion's lines are in the reciprocal axes of the conventional cell, and run from Γ up to the wave that doubles the primitive cell. A point with * is interpolated, which is least sure for the lowest branches, and can make a real mode imaginary, or an imaginary one real. At ζ = 0 the longitudinal modes have their shift for that direction. On a superlattice under 10 Å across, a low mode with * can be off by half or more, as one was in our test of HfVGe.", "The remaining notes are on the crystal's structure and ground state.", "Without a U, the gap in r²SCAN of a compound with moments on an open d shell can be several times too narrow."]}, "run_times": {"this_property": ["r²SCAN single point, 162 runs (spin-polarised): from 18 s (22 atoms, 240 k-points) to 5.3 min (176 atoms, 30 k-points) on 16 vCPUs, summing to 2.8 h.", "r²SCAN single point, 12 runs (176 atoms, 30 k-points, spin-polarised): 2.5 to 3.4 min each on 32 vCPUs (AMD EPYC), summing to 35 min.", "PBEsol+U single point, 4 runs (22 atoms, spin-polarised): from 10 s (24 k-points, light settings) to 20 s (45 k-points) on 4 vCPUs (AMD EPYC), summing to 58 s.", "PBEsol+U single point, 2 runs (22 atoms, spin-polarised): 15 s (144 k-points) and 22 s (192 k-points) on 16 vCPUs (AMD EPYC).", "PBEsol+U search for the lowest filling of the orbitals, 2 runs (22 atoms, 12 k-points, spin-polarised, light settings): 7 to 8 s each on 4 vCPUs (AMD EPYC).", "PBEsol+U relaxation (22 atoms, 96 k-points, spin-polarised, 6 steps): 21 s on 16 vCPUs (AMD EPYC).", "PBEsol+U single point with band energies, 3 runs (22 atoms, 144 k-points, spin-polarised): from 18 s (bands at 15 k-points) to 50 s (bands at 170 k-points) on 16 vCPUs (AMD EPYC), summing to 95 s.", "PBEsol+U DFPT permittivity and Born charges with their ground state (22 atoms, 144 k-points, further k-points of its own for the field's response, spin-polarised): 2.3 min on 16 vCPUs (AMD EPYC).", "phonopy, phonon spectrum and thermal properties from given force constants (11 atoms): 4 s on 4 vCPUs (AMD EPYC).", "phonopy, phonon spectrum and thermal properties from given force constants (11 atoms): 43 s on 1 vCPU (Intel Xeon).", "phonopy, phonon density of states from given force constants (11 atoms): 16 s on 1 vCPU (Intel Xeon).", "phonopy, phonon dispersion from given force constants (11 atoms): 1 s on 1 vCPU (Intel Xeon).", "Together these used 65 vCPU-hours."]}}